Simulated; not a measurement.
{"material": "P6₃mc GaN(11-20) on Cmcm La₃TaO₇(100)", "family": "junctions of semiconductors and insulators", "design": {"substrate": "La3TaO7", "film": "GaN", "fit": 1}, "method": "One abrupt interface between two stoichiometric slabs in vacuum, at 0 K, with the film strained to the substrate. Indices are on the axes of each space group's standard setting. Each crystal was relaxed beforehand in r²SCAN+rVV10 in VASP. The learned potential PET-MAD ranked its faces and endings, and with D3 chose the arrangement, and but for magnetic metals and some other magnets set the film's thinning and inner displacements and each slab's far face, which DFT holds as they are. r²SCAN+rVV10 in our DFT code (PAW, 480 eV, dipole correction) relaxed up to 6 Å on each side of the interface, and the same atoms of each slab alone, for up to three pairs of endings. The values are those of the pair with the highest work of separation less the cost of its two cuts, which is the potential's less what the bare slabs gain in DFT. Band edges are those of the unstrained bulk crystals in HSE06, plus any spin–orbit shift from r²SCAN in VASP, lined up by the atoms' potentials in each slab's middle, and followed to the interface along any field there.", "check_against_measurements": {"summary": "The valence offsets were compared with published measurements on 103 pairs, whatever face was measured, and the conduction offsets on 40, many of them derived from measured gaps. They were 0.91 and 0.93 eV off (root mean square). Half of the valence offsets were within 0.38 eV, but 19 missed by over 1 eV, and the worst by 3.9 eV. Sorted afterwards, those with a face that is said to be made neutral by a partly filled plane, or with a warning of a field, did no better than predicting no change, and those with a gap of over 6 eV were about 1.2 eV off. The work and the dipole are unchecked. About a fifth of the library was added after this comparison: most of its magnets, ordered alloys and semimetals, every crystal of over 24 atoms, and those with Pr, Nd or a noble gas.", "properties": {"valence offset": {"bar": "missed, with a mean error in a change of 0.92 eV, against a bar of 0.35 and 1.76 for predicting no change", "least_change_taken_as_resolved": "0.95 eV"}, "conduction offset": {"bar": "missed, with a mean error in a change of 0.70 eV, against a bar of 0.35 and 1.42 for predicting no change", "least_change_taken_as_resolved": "0.95 eV"}}}, "warnings": ["Nothing tests how far the two crystals would react in time, or whether this interface could be grown. Other faces, endings or oxygen contents can give very different values."], "substrate": {"formula": "La3TaO7", "space_group": "Cmcm", "lattice_lengths_A": [11.17, 7.529, 7.749], "face": "(100)", "cells_in_the_ending": 1, "outer_planes_before_relaxing": "La₂, O₆ at 1.1 Å, La₂Ta₂O₂ at 2.5 Å", "on_the_relaxed_bare_face": "each element's outermost atom lies at a depth of 0.0 Å for La, 0.5 Å for O and 2.4 Å for Ta", "hse06_gap_eV": 4.93, "r2scan_rvv10_gap_without_spin_orbit_coupling_eV": 3.94, "spin_orbit_coupling_included": true, "bare_ionisation_energy_eV": 3.94, "bare_electron_affinity_eV": -0.99}, "film": {"formula": "GaN", "space_group": "P6_3mc", "lattice_lengths_A": [3.182, 3.182, 5.183], "face": "(11-20)", "cells_in_the_ending": 1, "outer_planes_before_relaxing": "Ga₂N₂, Ga₂N₂ at 1.6 Å", "on_the_relaxed_bare_face": "each element's outermost atom lies at a depth of 0.0 Å for N and 0.2 Å for Ga", "note": "The lattice lengths are the unstrained crystal's, and the bare levels the strained film's.", "hse06_gap_eV": 3.2, "r2scan_rvv10_gap_without_spin_orbit_coupling_eV": 2.32, "spin_orbit_coupling_included": true, "bare_ionisation_energy_eV": 6.66, "bare_electron_affinity_eV": 3.46}, "fit": "2 cells of GaN(11-20) on 1 of La₃TaO₇(100), with [1-10-1] along [010], in 58.3 Å² and 184 atoms; the film is strained by +4.5% and −2.3% in the plane and −0.1% along its normal", "values": {"valence_offset_eV": 0.46, "conduction_offset_eV": -1.27, "work_of_separation_J_per_m2": 1.29, "shortest_distance_across_A": 1.91, "interface_dipole_eV": 3.18, "alignment": "straddling (type I), with the lower conduction edge in GaN and the higher valence edge in GaN"}, "standard_errors": {}, "definitions": {"valence_offset_eV": "The film's valence edge less the substrate's.", "conduction_offset_eV": "The film's conduction edge less the substrate's.", "work_of_separation_J_per_m2": "The energy to part the interface into two relaxed slabs, with the film still strained.", "shortest_distance_across_A": "The shortest distance between an atom of the substrate and one of the film.", "interface_dipole_eV": "How far joining raises the film's levels against the substrate's, from where a common vacuum level puts them."}, "search": ["the learned potential PET-MAD, with D3's dispersion, relaxed 32 placings, and has a work of separation of 1.36 J/m² for this one", "La₃TaO₇ ends, before relaxing and in one cell of its face, in La₂, O₆ at 1.1 Å, La₂Ta₂O₂ at 2.5 Å", "GaN ends, before relaxing and in one cell of its face, in Ga₂N₂, Ga₂N₂ at 1.6 Å"], "other_endings": [], "bonding": "shortest distance across 1.91 Å (Ga–O, the film's atom first); contacts within 1.17 times their covalent radii and 0.7 Å of both atoms' shortest: Ga–O 3.4 per nm² at 1.91–1.92 Å, N–La 3.4 per nm² at 2.64–2.66 Å, Ga–La 3.4 per nm² at 3.12–3.13 Å", "structure": {"cell_A": [[7.529, 0.0, 0.0], [0.0, 7.749, 0.0], [0.0, 0.0, 53.76]], "symbols": "La La O O O O O O La La Ta Ta O O O O O O O O La La La La O O O O O O La La Ta Ta O O O O O O O O La La La La O O O O O O La La Ta Ta O O O O O O O O La La La La O O O O O O La La Ta Ta O O O O O O O O La La Ga Ga N N Ga Ga N N Ga Ga N N Ga Ga N N Ga Ga N N Ga Ga N N Ga Ga N N Ga Ga N N Ga Ga N N Ga Ga N N Ga Ga N N Ga Ga N N Ga Ga N N Ga Ga N N Ga Ga N N Ga Ga N N Ga Ga N N Ga Ga N N Ga Ga N N Ga Ga N N Ga Ga N N Ga Ga N N Ga Ga N N Ga Ga N N", "substrate_atoms": 88, "positions_from_the_learned_potential_A": [[1.25, 5.81, 6.69], [6.27, 1.94, 6.7], [3.27, 5.81, 7.3], [4.25, 1.94, 7.3], [1.34, 3.71, 7.59], [1.35, 0.16, 7.59], [6.18, 4.04, 7.59], [6.18, 7.59, 7.59], [3.77, 7.75, 8.67], [3.76, 3.87, 8.68], [0.0, 0.0, 9.05], [7.53, 3.87, 9.05], [7.05, 1.94, 9.03], [0.47, 5.81, 9.03], [6.13, 4.15, 10.37], [6.13, 7.47, 10.37], [1.41, 3.6, 10.37], [1.4, 0.28, 10.37], [3.92, 1.94, 10.24], [3.61, 5.81, 10.24], [5.93, 1.94, 11.46], [1.6, 5.81, 11.46], [5.27, 5.81, 11.95], [2.26, 1.94, 11.95], [7.34, 5.81, 13.03], [0.19, 1.94, 13.03], [5.16, 3.61, 13.09], [5.16, 0.27, 13.09], [2.37, 4.14, 13.09], [2.37, 7.48, 13.09], [0.0, 0.0, 14.48], [0.0, 3.87, 14.48], [3.76, 0.0, 14.48], [3.76, 3.87, 14.48], [3.28, 1.94, 14.48], [4.25, 5.81, 14.48], [2.37, 4.14, 15.87], [2.37, 7.48, 15.87], [5.16, 3.61, 15.87], [5.16, 0.27, 15.87], [0.19, 1.94, 15.93], [7.34, 5.81, 15.93], [2.26, 1.94, 17.01], [5.27, 5.81, 17.01], [1.51, 5.81, 17.53], [6.02, 1.94, 17.53], [3.57, 5.81, 18.61], [3.96, 1.94, 18.61], [1.4, 3.61, 18.67], [1.4, 0.27, 18.67], [6.13, 4.14, 18.67], [6.13, 7.48, 18.67], [3.76, 0.0, 20.06], [3.76, 3.87, 20.06], [0.0, 0.0, 20.06], [0.0, 3.87, 20.06], [7.04, 1.94, 20.06], [0.49, 5.81, 20.06], [6.13, 4.14, 21.46], [6.13, 7.48, 21.46], [1.4, 3.61, 21.46], [1.4, 0.27, 21.46], [3.96, 1.94, 21.51], [3.57, 5.81, 21.51], [6.02, 1.94, 22.6], [1.51, 5.81, 22.6], [5.35, 5.86, 23.09], [2.17, 1.97, 23.1], [7.36, 5.92, 24.48], [0.16, 2.05, 24.49], [4.76, 3.55, 23.71], [5.31, 0.3, 24.3], [2.2, 4.16, 24.32], [2.75, 7.44, 23.73], [7.1, 0.26, 25.99], [0.41, 4.15, 25.98], [3.65, 7.63, 25.42], [3.87, 3.75, 25.41], [3.32, 1.87, 25.44], [4.16, 5.74, 25.39], [2.78, 3.95, 27.02], [2.02, 7.62, 26.47], [5.51, 3.77, 26.44], [4.84, 0.01, 26.95], [0.27, 2.12, 27.78], [7.17, 5.98, 27.77], [2.47, 1.68, 27.9], [4.95, 5.48, 27.9], [1.72, 1.14, 46.85], [6.36, 0.21, 46.85], [3.12, 2.32, 47.07], [7.48, 1.66, 47.06], [3.61, 6.71, 45.54], [4.27, 2.18, 45.53], [5.01, 0.39, 45.5], [5.63, 3.64, 45.51], [1.75, 0.9, 43.88], [6.14, 0.25, 43.89], [3.15, 2.33, 43.91], [7.51, 1.71, 43.91], [3.63, 6.7, 42.32], [4.25, 2.19, 42.32], [5.02, 0.39, 42.32], [5.63, 3.63, 42.32], [1.75, 0.89, 40.73], [6.14, 0.25, 40.73], [3.14, 2.33, 40.73], [7.52, 1.7, 40.73], [3.63, 6.7, 39.14], [4.25, 2.19, 39.14], [5.02, 0.39, 39.14], [5.63, 3.63, 39.14], [1.75, 0.89, 37.55], [6.14, 0.25, 37.55], [3.14, 2.33, 37.55], [7.52, 1.7, 37.56], [3.63, 6.7, 35.97], [4.25, 2.19, 35.97], [5.02, 0.39, 35.97], [5.63, 3.63, 35.97], [1.74, 0.9, 34.39], [6.15, 0.26, 34.39], [3.12, 2.33, 34.39], [7.51, 1.71, 34.36], [3.65, 6.72, 32.88], [4.25, 2.19, 32.85], [5.04, 0.4, 32.81], [5.63, 3.64, 32.8], [1.66, 0.92, 31.22], [6.19, 0.22, 31.21], [3.11, 2.34, 31.21], [7.47, 1.74, 31.13], [3.49, 7.04, 30.12], [4.62, 2.2, 30.04], [4.94, 0.39, 29.75], [5.63, 3.68, 29.63], [5.48, 5.01, 46.85], [2.6, 4.09, 46.85], [6.88, 6.19, 47.07], [3.72, 5.54, 47.06], [7.38, 2.84, 45.54], [0.51, 6.05, 45.53], [1.25, 4.26, 45.5], [1.87, 7.51, 45.51], [5.52, 4.78, 43.88], [2.38, 4.13, 43.89], [6.91, 6.2, 43.91], [3.75, 5.58, 43.91], [7.4, 2.83, 42.32], [0.49, 6.06, 42.32], [1.25, 4.27, 42.32], [1.87, 7.51, 42.32], [5.51, 4.77, 40.73], [2.37, 4.13, 40.73], [6.9, 6.21, 40.73], [3.75, 5.57, 40.73], [7.4, 2.83, 39.14], [0.49, 6.06, 39.14], [1.25, 4.27, 39.14], [1.87, 7.51, 39.14], [5.51, 4.77, 37.55], [2.37, 4.13, 37.55], [6.9, 6.21, 37.55], [3.75, 5.57, 37.56], [7.4, 2.83, 35.97], [0.49, 6.06, 35.97], [1.25, 4.27, 35.97], [1.87, 7.51, 35.97], [5.53, 4.77, 34.39], [2.36, 4.13, 34.38], [6.91, 6.21, 34.36], [3.75, 5.56, 34.4], [7.39, 2.85, 32.77], [0.5, 6.06, 32.76], [1.26, 4.27, 32.8], [1.87, 7.52, 32.79], [5.57, 4.8, 31.23], [2.33, 4.14, 31.16], [6.94, 6.2, 31.11], [3.77, 5.55, 31.24], [7.43, 2.96, 29.49], [0.6, 6.02, 29.44], [1.29, 4.25, 29.61], [1.8, 7.56, 29.6]], "relaxed_positions_A": [[1.25, 5.81, 6.69], [6.27, 1.94, 6.7], [3.27, 5.81, 7.3], [4.25, 1.94, 7.3], [1.34, 3.71, 7.59], [1.35, 0.16, 7.59], [6.18, 4.04, 7.59], [6.18, 7.59, 7.59], [3.77, 7.75, 8.67], [3.76, 3.87, 8.68], [0.0, 0.0, 9.05], [7.53, 3.87, 9.05], [7.05, 1.94, 9.03], [0.47, 5.81, 9.03], [6.13, 4.15, 10.37], [6.13, 7.47, 10.37], [1.41, 3.6, 10.37], [1.4, 0.28, 10.37], [3.92, 1.94, 10.24], [3.61, 5.81, 10.24], [5.93, 1.94, 11.46], [1.6, 5.81, 11.46], [5.27, 5.81, 11.95], [2.26, 1.94, 11.95], [7.34, 5.81, 13.03], [0.19, 1.94, 13.03], [5.16, 3.61, 13.09], [5.16, 0.27, 13.09], [2.37, 4.14, 13.09], [2.37, 7.48, 13.09], [0.0, 0.0, 14.48], [0.0, 3.87, 14.48], [3.76, 0.0, 14.48], [3.76, 3.87, 14.48], [3.28, 1.94, 14.48], [4.25, 5.81, 14.48], [2.37, 4.14, 15.87], [2.37, 7.48, 15.87], [5.16, 3.61, 15.87], [5.16, 0.27, 15.87], [0.19, 1.94, 15.93], [7.34, 5.81, 15.93], [2.26, 1.94, 17.01], [5.27, 5.81, 17.01], [1.51, 5.81, 17.53], [6.02, 1.94, 17.53], [3.57, 5.81, 18.61], [3.96, 1.94, 18.61], [1.4, 3.61, 18.67], [1.4, 0.27, 18.67], [6.13, 4.14, 18.67], [6.13, 7.48, 18.67], [3.76, 0.0, 20.06], [3.76, 3.87, 20.06], [0.0, 0.0, 20.06], [0.0, 3.87, 20.06], [7.04, 1.94, 20.06], [0.49, 5.81, 20.06], [6.13, 4.14, 21.46], [6.13, 7.48, 21.46], [1.4, 3.61, 21.46], [1.4, 0.27, 21.46], [3.96, 1.94, 21.51], [3.57, 5.81, 21.51], [6.02, 1.94, 22.6], [1.51, 5.81, 22.6], [5.35, 5.85, 23.08], [2.17, 1.97, 23.07], [7.36, 5.92, 24.51], [0.16, 2.05, 24.52], [4.78, 3.55, 23.75], [5.3, 0.3, 24.32], [2.21, 4.16, 24.33], [2.73, 7.44, 23.75], [7.1, 0.24, 26.0], [0.39, 4.13, 25.96], [3.66, 7.63, 25.42], [3.85, 3.75, 25.4], [3.33, 1.87, 25.46], [4.16, 5.74, 25.42], [2.81, 3.93, 27.07], [2.02, 7.62, 26.49], [5.52, 3.76, 26.45], [4.82, -0.0, 27.0], [0.28, 2.12, 27.83], [7.17, 5.97, 27.82], [2.49, 1.66, 27.88], [4.95, 5.48, 27.87], [1.73, 1.15, 46.91], [6.38, 0.22, 46.91], [3.13, 2.33, 47.13], [7.5, 1.67, 47.13], [3.62, 6.72, 45.6], [4.28, 2.19, 45.6], [5.02, 0.4, 45.56], [5.64, 3.65, 45.57], [1.76, 0.91, 43.95], [6.15, 0.26, 43.95], [3.16, 2.34, 43.97], [7.52, 1.72, 43.97], [3.64, 6.71, 42.38], [4.26, 2.2, 42.38], [5.03, 0.4, 42.38], [5.64, 3.64, 42.38], [1.76, 0.9, 40.79], [6.15, 0.26, 40.79], [3.15, 2.34, 40.79], [7.53, 1.71, 40.79], [3.64, 6.71, 39.21], [4.26, 2.2, 39.21], [5.03, 0.4, 39.21], [5.64, 3.64, 39.21], [1.76, 0.9, 37.62], [6.15, 0.26, 37.62], [3.15, 2.34, 37.62], [7.53, 1.71, 37.62], [3.64, 6.71, 36.03], [4.26, 2.2, 36.03], [5.03, 0.4, 36.03], [5.64, 3.64, 36.03], [1.75, 0.9, 34.44], [6.16, 0.26, 34.45], [3.13, 2.34, 34.46], [7.52, 1.72, 34.43], [3.65, 6.72, 32.93], [4.25, 2.19, 32.91], [5.04, 0.4, 32.88], [5.63, 3.65, 32.86], [1.67, 0.93, 31.26], [6.2, 0.23, 31.26], [3.12, 2.35, 31.29], [7.48, 1.75, 31.19], [3.5, 7.04, 30.17], [4.62, 2.22, 30.1], [4.93, 0.41, 29.82], [5.64, 3.68, 29.68], [5.49, 5.02, 46.91], [2.61, 4.1, 46.91], [6.89, 6.2, 47.13], [3.73, 5.54, 47.13], [7.39, 2.85, 45.6], [0.52, 6.06, 45.6], [1.26, 4.27, 45.56], [1.88, 7.52, 45.57], [5.53, 4.79, 43.95], [2.39, 4.14, 43.95], [6.92, 6.21, 43.97], [3.76, 5.59, 43.97], [7.41, 2.84, 42.38], [0.5, 6.07, 42.38], [1.27, 4.28, 42.38], [1.88, 7.52, 42.38], [5.53, 4.78, 40.79], [2.38, 4.14, 40.79], [6.91, 6.22, 40.79], [3.76, 5.58, 40.79], [7.41, 2.84, 39.21], [0.5, 6.07, 39.21], [1.27, 4.28, 39.21], [1.88, 7.52, 39.21], [5.53, 4.78, 37.62], [2.38, 4.14, 37.62], [6.91, 6.22, 37.62], [3.76, 5.58, 37.62], [7.41, 2.84, 36.03], [0.5, 6.07, 36.03], [1.27, 4.28, 36.03], [1.88, 7.52, 36.03], [5.54, 4.78, 34.44], [2.37, 4.14, 34.44], [6.92, 6.22, 34.42], [3.76, 5.57, 34.46], [7.4, 2.85, 32.82], [0.5, 6.06, 32.8], [1.27, 4.28, 32.86], [1.88, 7.53, 32.85], [5.58, 4.8, 31.27], [2.33, 4.15, 31.22], [6.95, 6.21, 31.17], [3.78, 5.56, 31.31], [7.44, 2.96, 29.51], [0.6, 6.02, 29.48], [1.28, 4.26, 29.69], [1.81, 7.56, 29.66]], "largest_force_eV_per_A": 0.069}, "run_times": ["structure search with the learned potential PET-MAD and D3 (184 atoms): 448 s on 16 vCPUs (AMD EPYC).", "r²SCAN+rVV10 potentials and edges of a bulk crystal in our DFT code, 2 runs (4 to 22 atoms): 6 to 7 s each on 16 vCPUs (AMD EPYC, Intel Xeon).", "HSE06 band edges of a bulk crystal in our DFT code (22 atoms): 7 s on 60 vCPUs (AMD EPYC).", "HSE06 band edges of a bulk crystal in our DFT code (4 atoms): 9 s on 16 vCPUs (Intel Xeon).", "r²SCAN+rVV10 relaxation of a slab in our DFT code, 3 runs (88 to 184 atoms): 76 to 846 s each on 16 vCPUs (Intel Xeon).", "r²SCAN+rVV10 single point of a slab in our DFT code, 3 runs (88 to 184 atoms): 88 to 725 s each on 16 vCPUs (Intel Xeon)."]}